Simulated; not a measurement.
{"material": "R3m MoS₂(0001) on F-43m AlSb(111)B", "family": "junctions of semiconductors and insulators", "design": {"substrate": "AlSb", "film": "MoS2 R3m", "fit": 1}, "method": "One abrupt interface between two stoichiometric slabs in vacuum, at 0 K, with the film strained to the substrate. Indices are on the axes of each space group's standard setting. Each crystal was relaxed beforehand in r²SCAN+rVV10 in VASP. The learned potential PET-MAD ranked its faces and endings, and with D3 chose the arrangement, and but for magnetic metals and some other magnets set the film's thinning and inner displacements and each slab's far face, which DFT holds as they are. r²SCAN+rVV10 in our DFT code (PAW, 480 eV, dipole correction) relaxed up to 6 Å on each side of the interface, and the same atoms of each slab alone, for up to three pairs of endings. The values are those of the pair with the highest work of separation less the cost of its two cuts, which is the potential's less what the bare slabs gain in DFT. Band edges are those of the unstrained bulk crystals in HSE06, plus any spin–orbit shift from r²SCAN in VASP, lined up by the atoms' potentials in each slab's middle, and followed to the interface along any field there.", "check_against_measurements": {"summary": "The valence offsets were compared with published measurements on 103 pairs, whatever face was measured, and the conduction offsets on 40, many of them derived from measured gaps. They were 0.91 and 0.93 eV off (root mean square). Half of the valence offsets were within 0.38 eV, but 19 missed by over 1 eV, and the worst by 3.9 eV. Sorted afterwards, those with a face that is said to be made neutral by a partly filled plane, or with a warning of a field, did no better than predicting no change, and those with a gap of over 6 eV were about 1.2 eV off. The work and the dipole are unchecked. About a fifth of the library was added after this comparison: most of its magnets, ordered alloys and semimetals, every crystal of over 24 atoms, and those with Pr, Nd or a noble gas.", "properties": {"valence offset": {"bar": "missed, with a mean error in a change of 0.92 eV, against a bar of 0.35 and 1.76 for predicting no change", "least_change_taken_as_resolved": "0.95 eV"}, "conduction offset": {"bar": "missed, with a mean error in a change of 0.70 eV, against a bar of 0.35 and 1.42 for predicting no change", "least_change_taken_as_resolved": "0.95 eV"}}}, "known_limit": "Our DFT code often warns that a k-mesh, which is shifted off Γ, lacks the crystal's symmetry. For 107 bulk crystals with that warning, the HSE06 gaps were within 0.1 eV of VASP's. Its effect on the slabs is untested.", "warnings": ["Nothing tests how far the two crystals would react in time, or whether this interface could be grown. Other faces, endings or oxygen contents can give very different values."], "caution": "Some of these results are doubtful; see the notes after them.", "substrate": {"formula": "AlSb", "space_group": "F-43m", "lattice_lengths_A": [6.165, 6.165, 6.165], "face": "(111)B", "cells_in_the_ending": 4, "outer_planes_before_relaxing": "Al, Sb₄ at 2.7 Å", "on_the_relaxed_bare_face": "each element's outermost atom lies at a depth of 0.0 Å for Al and 0.8 Å for Sb", "hse06_gap_eV": 1.55, "r2scan_rvv10_gap_without_spin_orbit_coupling_eV": 1.45, "spin_orbit_coupling_included": true, "bare_ionisation_energy_eV": 4.82, "bare_electron_affinity_eV": 3.27}, "film": {"formula": "MoS2", "space_group": "R3m", "lattice_lengths_A": [3.178, 3.178, 18.608], "face": "(0001)", "cells_in_the_ending": 1, "outer_planes_before_relaxing": "S, Mo at 1.6 Å", "on_the_relaxed_bare_face": "each element's outermost atom lies at a depth of 0.0 Å for S and 1.5 Å for Mo", "note": "The lattice lengths are the unstrained crystal's, and the bare levels the strained film's.", "hse06_gap_eV": 1.41, "r2scan_rvv10_gap_without_spin_orbit_coupling_eV": 1.02, "spin_orbit_coupling_included": true, "bare_ionisation_energy_eV": 5.91, "bare_electron_affinity_eV": 4.5}, "fit": "7 cells of MoS₂(0001) on 4 of AlSb(111)B, with [5-4-10] along [10-1], in 65.8 Å² and 140 atoms; the film is strained by +3.7% and +3.7% in the plane and −1.7% along its normal", "values": {"valence_offset_eV": -0.76, "conduction_offset_eV": -0.9, "work_of_separation_J_per_m2": 0.35, "shortest_distance_across_A": 2.43, "interface_dipole_eV": 0.33, "alignment": "staggered (type II), with the lower conduction edge in MoS₂ and the higher valence edge in AlSb"}, "standard_errors": {}, "definitions": {"valence_offset_eV": "The film's valence edge less the substrate's.", "conduction_offset_eV": "The film's conduction edge less the substrate's.", "work_of_separation_J_per_m2": "The energy to part the interface into two relaxed slabs, with the film still strained.", "shortest_distance_across_A": "The shortest distance between an atom of the substrate and one of the film.", "interface_dipole_eV": "How far joining raises the film's levels against the substrate's, from where a common vacuum level puts them."}, "search": ["the learned potential PET-MAD, with D3's dispersion, relaxed 32 placings of 2 pairs of endings, and has a work of separation of 0.40 J/m² for this one", "AlSb(111)B is made neutral by a partly filled outer plane, and ends, before relaxing and in 4 cells of its face, in Al, Sb₄ at 2.7 Å", "MoS₂ ends, before relaxing and in one cell of its face, in S, Mo at 1.6 Å"], "other_endings": ["in the same DFT with AlSb ending in Sb₃, Al₄ at 0.9 Å, which ranks 0.24 J/m² behind: valence offset −0.27 eV, conduction offset −0.41 eV, dipole +0.06 eV and work of separation 0.24 J/m², with a bare ionisation energy of 5.58 eV for AlSb and S–Sb nearest across (its joined cell's furthest atom, of Al, moved 0.77 Å; less sure, for states deep in a bare slab's gap)"], "bonding": "shortest distance across 2.43 Å (S–Al, the film's atom first); contacts within 1.17 times their covalent radii and 0.7 Å of both atoms' shortest: S–Al 3.0 per nm² at 2.43–2.47 Å", "structure": {"cell_A": [[8.719, 0.0, 0.0], [4.359, 7.551, 0.0], [0.0, 0.0, 60.48]], "symbols": "Al Al Al Sb Sb Sb Sb Al Al Al Al Sb Sb Sb Sb Al Al Al Al Sb Sb Sb Sb Al Al Al Al Sb Sb Sb Sb Al Al Al Al Sb Sb Sb Sb Al Al Al Al Sb Sb Sb Sb Al Al Al Al Sb Sb Sb Sb Al S Mo S S Mo S S Mo S S Mo S S Mo S S Mo S S Mo S S Mo S S Mo S S Mo S S Mo S S Mo S S Mo S S Mo S S Mo S S Mo S S Mo S S Mo S S Mo S S Mo S S Mo S S Mo S S Mo S S Mo S S Mo S S Mo S S Mo S S Mo S", "substrate_atoms": 56, "positions_from_the_learned_potential_A": [[10.74, 6.19, 7.21], [8.72, 2.7, 7.21], [6.7, 6.19, 7.21], [4.36, 7.54, 7.3], [2.45, 3.62, 7.16], [4.37, 0.29, 7.17], [6.29, 3.62, 7.17], [0.01, 0.01, 10.01], [2.19, 3.78, 9.85], [4.37, 0.0, 9.85], [6.55, 3.78, 9.85], [2.21, 1.27, 10.82], [4.37, 5.02, 10.82], [6.53, 1.27, 10.82], [8.73, 5.04, 10.79], [2.18, 1.26, 13.47], [4.36, 5.03, 13.47], [6.54, 1.26, 13.47], [8.72, 5.03, 13.47], [4.36, 2.52, 14.36], [6.54, 6.29, 14.36], [8.72, 2.52, 14.36], [10.9, 6.29, 14.36], [4.36, 2.52, 17.03], [6.54, 6.29, 17.03], [8.72, 2.52, 17.03], [10.9, 6.29, 17.03], [6.54, 3.78, 17.92], [8.72, 7.55, 17.92], [10.9, 3.78, 17.92], [0.0, 0.0, 17.92], [6.54, 3.78, 20.59], [8.72, 7.55, 20.59], [10.9, 3.78, 20.59], [0.0, 0.0, 20.59], [8.72, 5.03, 21.48], [6.54, 1.26, 21.48], [4.36, 5.03, 21.48], [2.18, 1.26, 21.48], [8.72, 5.03, 24.15], [6.54, 1.26, 24.15], [4.36, 5.03, 24.15], [2.18, 1.26, 24.15], [10.9, 6.29, 25.03], [8.73, 2.52, 24.89], [6.53, 6.28, 25.15], [4.36, 2.52, 25.04], [10.78, 6.23, 27.73], [8.85, 2.59, 27.5], [6.61, 6.32, 27.92], [4.24, 2.45, 27.74], [8.63, 0.08, 28.48], [10.87, 3.77, 28.75], [4.39, 0.01, 28.82], [6.57, 3.64, 28.48], [7.62, 1.86, 30.21], [2.9, 0.2, 53.32], [6.01, 6.32, 51.79], [2.9, 0.21, 50.27], [9.13, 7.39, 47.26], [7.88, 5.95, 45.73], [9.13, 7.39, 44.21], [7.88, 5.95, 41.16], [2.9, 0.2, 39.63], [7.88, 5.95, 38.11], [2.95, 0.23, 35.1], [6.04, 6.35, 33.6], [2.93, 0.21, 32.05], [6.63, 4.52, 53.32], [5.39, 3.08, 51.79], [6.63, 4.52, 50.27], [8.5, 4.15, 47.26], [7.26, 2.72, 45.73], [8.5, 4.15, 44.21], [7.26, 2.71, 41.16], [6.64, 4.51, 39.63], [7.26, 2.72, 38.11], [6.67, 4.55, 35.12], [5.43, 3.12, 33.58], [6.66, 4.58, 32.07], [4.14, 6.68, 53.32], [11.62, 5.24, 51.79], [4.14, 6.68, 50.27], [6.01, 6.31, 47.26], [4.77, 4.87, 45.73], [6.01, 6.31, 44.21], [4.77, 4.87, 41.16], [4.15, 6.67, 39.63], [4.77, 4.87, 38.11], [4.17, 6.69, 35.12], [11.64, 5.24, 33.59], [4.18, 6.67, 32.08], [3.52, 3.44, 53.32], [2.27, 2.0, 51.79], [3.52, 3.44, 50.27], [5.39, 3.07, 47.26], [4.15, 1.64, 45.73], [5.39, 3.08, 44.21], [4.15, 1.64, 41.16], [3.52, 3.44, 39.63], [4.14, 1.64, 38.11], [3.56, 3.44, 35.1], [2.33, 2.01, 33.56], [3.57, 3.46, 32.06], [9.75, 5.6, 53.32], [8.5, 4.16, 51.79], [9.75, 5.6, 50.27], [11.62, 5.23, 47.26], [10.37, 3.79, 45.73], [11.62, 5.23, 44.21], [10.37, 3.79, 41.16], [9.75, 5.59, 39.63], [10.37, 3.8, 38.11], [9.77, 5.62, 35.11], [8.52, 4.2, 33.57], [9.79, 5.61, 32.05], [9.12, 2.36, 53.32], [7.88, 0.92, 51.79], [9.12, 2.36, 50.27], [2.28, 2.0, 47.26], [1.03, 0.56, 45.73], [2.28, 2.0, 44.21], [1.03, 0.56, 41.16], [9.13, 2.36, 39.63], [1.03, 0.56, 38.11], [9.17, 2.38, 35.08], [7.92, 0.92, 33.59], [9.11, 2.39, 32.04], [6.01, 1.28, 53.32], [9.12, 7.39, 51.79], [6.01, 1.28, 50.27], [7.88, 0.92, 47.26], [11.0, 7.03, 45.73], [7.88, 0.92, 44.21], [11.0, 7.03, 41.16], [6.01, 1.28, 39.63], [11.0, 7.03, 38.11], [6.04, 1.3, 35.09], [9.15, 7.39, 33.56], [6.08, 1.32, 32.04]], "relaxed_positions_A": [[10.74, 6.19, 7.21], [8.72, 2.7, 7.21], [6.7, 6.19, 7.21], [4.36, 7.54, 7.3], [2.45, 3.62, 7.16], [4.37, 0.29, 7.17], [6.29, 3.62, 7.17], [0.01, 0.01, 10.01], [2.19, 3.78, 9.85], [4.37, 0.0, 9.85], [6.55, 3.78, 9.85], [2.21, 1.27, 10.82], [4.37, 5.02, 10.82], [6.53, 1.27, 10.82], [8.73, 5.04, 10.79], [2.18, 1.26, 13.47], [4.36, 5.03, 13.47], [6.54, 1.26, 13.47], [8.72, 5.03, 13.47], [4.36, 2.52, 14.36], [6.54, 6.29, 14.36], [8.72, 2.52, 14.36], [10.9, 6.29, 14.36], [4.36, 2.52, 17.03], [6.54, 6.29, 17.03], [8.72, 2.52, 17.03], [10.9, 6.29, 17.03], [6.54, 3.78, 17.92], [8.72, 7.55, 17.92], [10.9, 3.78, 17.92], [0.0, 0.0, 17.92], [6.54, 3.78, 20.59], [8.72, 7.55, 20.59], [10.9, 3.78, 20.59], [0.0, 0.0, 20.59], [8.72, 5.03, 21.48], [6.54, 1.26, 21.48], [4.36, 5.03, 21.48], [2.18, 1.26, 21.48], [8.72, 5.03, 24.15], [6.54, 1.26, 24.15], [4.36, 5.03, 24.15], [2.18, 1.26, 24.15], [10.9, 6.29, 25.03], [8.73, 2.52, 24.89], [6.53, 6.29, 25.16], [4.36, 2.52, 25.04], [10.81, 6.24, 27.72], [8.88, 2.6, 27.5], [6.7, 6.36, 27.93], [4.26, 2.45, 27.74], [8.67, 0.06, 28.48], [10.9, 3.78, 28.77], [4.47, 0.04, 28.86], [6.59, 3.68, 28.48], [7.63, 1.86, 30.14], [2.92, 0.23, 53.29], [6.04, 6.35, 51.76], [2.92, 0.24, 50.24], [9.15, 7.42, 47.23], [7.91, 5.98, 45.7], [9.15, 7.42, 44.18], [7.91, 5.98, 41.13], [2.93, 0.23, 39.6], [7.91, 5.98, 38.08], [2.95, 0.25, 35.06], [6.05, 6.36, 33.57], [2.93, 0.22, 32.01], [6.66, 4.55, 53.29], [5.41, 3.11, 51.76], [6.66, 4.55, 50.24], [8.53, 4.18, 47.23], [7.29, 2.75, 45.7], [8.53, 4.19, 44.18], [7.29, 2.75, 41.13], [6.66, 4.55, 39.6], [7.29, 2.75, 38.08], [6.67, 4.56, 35.07], [5.44, 3.14, 33.54], [6.66, 4.6, 32.03], [4.17, 6.71, 53.29], [11.64, 5.27, 51.76], [4.17, 6.71, 50.24], [6.04, 6.34, 47.23], [4.8, 4.9, 45.7], [6.04, 6.34, 44.18], [4.79, 4.9, 41.13], [4.17, 6.7, 39.6], [4.79, 4.91, 38.08], [4.17, 6.7, 35.08], [11.64, 5.26, 33.55], [4.18, 6.68, 32.04], [3.55, 3.47, 53.29], [2.3, 2.03, 51.76], [3.55, 3.47, 50.24], [5.42, 3.11, 47.23], [4.17, 1.67, 45.7], [5.42, 3.11, 44.18], [4.17, 1.67, 41.13], [3.55, 3.47, 39.6], [4.17, 1.67, 38.08], [3.56, 3.46, 35.05], [2.34, 2.03, 33.51], [3.57, 3.48, 32.01], [9.77, 5.63, 53.29], [8.53, 4.19, 51.76], [9.77, 5.63, 50.24], [11.65, 5.26, 47.23], [10.4, 3.83, 45.7], [11.64, 5.26, 44.18], [10.4, 3.82, 41.13], [9.78, 5.62, 39.6], [10.4, 3.83, 38.08], [9.77, 5.63, 35.05], [8.52, 4.22, 33.53], [9.78, 5.62, 32.0], [9.15, 2.39, 53.29], [7.91, 0.95, 51.76], [9.15, 2.39, 50.24], [2.3, 2.03, 47.23], [1.06, 0.59, 45.7], [2.3, 2.03, 44.18], [1.06, 0.59, 41.13], [9.15, 2.39, 39.6], [1.06, 0.59, 38.08], [9.18, 2.4, 35.02], [7.92, 0.93, 33.55], [9.12, 2.4, 31.98], [6.04, 1.31, 53.29], [9.15, 7.43, 51.76], [6.04, 1.32, 50.24], [7.91, 0.95, 47.23], [11.02, 7.06, 45.7], [7.91, 0.95, 44.18], [11.02, 7.06, 41.13], [6.04, 1.31, 39.6], [11.02, 7.06, 38.08], [6.05, 1.31, 35.03], [9.16, 7.41, 33.52], [6.07, 1.33, 31.99]], "largest_force_eV_per_A": 0.016}, "notes_on_the_results": {"warnings": ["The slab of AlSb carries a field, by which its levels are put 0.13 eV higher at the interface than in its middle. The values are less sure for that.", "Alone, the slab of AlSb has states deep in its gap, as a face that isn't fully reconstructed does. Its bare levels, the dipole and the work may therefore be far from a real surface's, and so may the line-up where the crystals hardly bond.", "Alone, the slab of MoS₂ has states deep in its gap, as a face that isn't fully reconstructed does. Its bare levels, the dipole and the work may therefore be far from a real surface's, and so may the line-up where the crystals hardly bond.", "The joined cell has next to no gap in r²SCAN, so the offsets depend on how the states there are filled.", "The joined cell has rearranged, moving an atom of Al in AlSb by 2.5 Å, and another search could end elsewhere.", "Alone, the slab of AlSb has rearranged, moving an atom of Al by 2.9 Å. Its bare levels are that slab's, and the work is measured against it."]}, "run_times": ["structure search with the learned potential PET-MAD and D3 (140 atoms): 246 s on 16 vCPUs (AMD EPYC).", "r²SCAN+rVV10 potentials and edges of a bulk crystal in our DFT code, 2 runs (2 to 3 atoms): 8 to 9 s each on 16 vCPUs (AMD EPYC).", "HSE06 band edges of a bulk crystal in our DFT code, 2 runs (2 to 3 atoms): 15 to 17 s each on 16 vCPUs (AMD EPYC).", "r²SCAN+rVV10 relaxation of a slab in our DFT code, 5 runs (56 to 140 atoms): 33 to 301 s each on 16 vCPUs (AMD EPYC, Intel Xeon).", "r²SCAN+rVV10 single point of a slab in our DFT code, 5 runs (56 to 140 atoms): 29 to 871 s each on 16 vCPUs (AMD EPYC, Intel Xeon)."]}